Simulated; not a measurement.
{"material": "Fd-3m MgAl₂O₄(111) on I4₁/amd LuPO₄(110)", "family": "junctions of semiconductors and insulators", "design": {"substrate": "LuPO4", "film": "MgAl2O4", "fit": 1}, "method": "One abrupt interface between two stoichiometric slabs in vacuum, at 0 K, with the film strained to the substrate. Indices are on the axes of each space group's standard setting. Each crystal was relaxed beforehand in r²SCAN+rVV10 in VASP. The learned potential PET-MAD ranked its faces and endings, and with D3 chose the arrangement, and but for magnetic metals and some other magnets set the film's thinning and inner displacements and each slab's far face, which DFT holds as they are. r²SCAN+rVV10 in our DFT code (PAW, 480 eV, dipole correction) relaxed up to 6 Å on each side of the interface, and the same atoms of each slab alone, for up to three pairs of endings. The values are those of the pair with the highest work of separation less the cost of its two cuts, which is the potential's less what the bare slabs gain in DFT. Band edges are those of the unstrained bulk crystals in HSE06, plus any spin–orbit shift from r²SCAN in VASP, lined up by the atoms' potentials in each slab's middle, and followed to the interface along any field there.", "check_against_measurements": {"summary": "The valence offsets were compared with published measurements on 103 pairs, whatever face was measured, and the conduction offsets on 40, many of them derived from measured gaps. They were 0.91 and 0.93 eV off (root mean square). Half of the valence offsets were within 0.38 eV, but 19 missed by over 1 eV, and the worst by 3.9 eV. Sorted afterwards, those with a face that is said to be made neutral by a partly filled plane, or with a warning of a field, did no better than predicting no change, and those with a gap of over 6 eV were about 1.2 eV off. The work and the dipole are unchecked. About a fifth of the library was added after this comparison: most of its magnets, ordered alloys and semimetals, every crystal of over 24 atoms, and those with Pr, Nd or a noble gas.", "properties": {"valence offset": {"bar": "missed, with a mean error in a change of 0.92 eV, against a bar of 0.35 and 1.76 for predicting no change", "least_change_taken_as_resolved": "0.95 eV"}, "conduction offset": {"bar": "missed, with a mean error in a change of 0.70 eV, against a bar of 0.35 and 1.42 for predicting no change", "least_change_taken_as_resolved": "0.95 eV"}}}, "known_limit": "Where our DFT code holds a lanthanide's 4f shell in the core, it uses pslibrary's PAW files with an added f projector. That projector was set by agreement with VASP, so a repeat in VASP isn't wholly independent. Our DFT code often warns that a k-mesh, which is shifted off Γ, lacks the crystal's symmetry. For 107 bulk crystals with that warning, the HSE06 gaps were within 0.1 eV of VASP's. Its effect on the slabs is untested.", "warnings": ["The 4f electrons of Lu are held in the core, as for a trivalent atom, by pslibrary's PAW files with an added f projector that was set by agreement with VASP.", "Nothing tests how far the two crystals would react in time, or whether this interface could be grown. Other faces, endings or oxygen contents can give very different values."], "caution": "Some of these results are doubtful; see the notes after them.", "substrate": {"formula": "LuPO4", "space_group": "I4_1/amd", "lattice_lengths_A": [6.708, 6.708, 5.913], "face": "(110)", "cells_in_the_ending": 1, "outer_planes_before_relaxing": "O₂, LuP at 0.8 Å, O₂ at 1.7 Å, O₂ at 2.4 Å", "on_the_relaxed_bare_face": "each element's outermost atom lies at a depth of 0.0 Å for O, 0.8 Å for P and 1.0 Å for Lu", "hse06_gap_eV": 8.29, "r2scan_rvv10_gap_without_spin_orbit_coupling_eV": 7.06, "spin_orbit_coupling_included": true, "bare_ionisation_energy_eV": 9.16, "bare_electron_affinity_eV": 0.87}, "film": {"formula": "MgAl2O4", "space_group": "Fd-3m", "lattice_lengths_A": [8.062, 8.062, 8.062], "face": "(111)", "cells_in_the_ending": 2, "outer_planes_before_relaxing": "Al, Mg₂ at 0.6 Å, O₈ at 1.3 Å, Al₆ at 2.3 Å", "on_the_relaxed_bare_face": "each element's outermost atom lies at a depth of 0.0 Å for Al, 0.3 Å for Mg and 0.6 Å for O", "note": "The lattice lengths are the unstrained crystal's, and the bare levels the strained film's.", "hse06_gap_eV": 7.27, "r2scan_rvv10_gap_without_spin_orbit_coupling_eV": 6.22, "spin_orbit_coupling_included": false, "bare_ionisation_energy_eV": 5.27, "bare_electron_affinity_eV": -2.0}, "fit": "2 cells of MgAl₂O₄(111) on 2 of LuPO₄(110), with [1-10] along [001], in 56.1 Å² and 208 atoms; the film is strained by +3.7% and −3.9% in the plane and +0.1% along its normal", "values": {"valence_offset_eV": 2.61, "conduction_offset_eV": 1.59, "work_of_separation_J_per_m2": 1.73, "shortest_distance_across_A": 1.8, "interface_dipole_eV": -1.28, "alignment": "staggered (type II), with the lower conduction edge in LuPO₄ and the higher valence edge in MgAl₂O₄"}, "standard_errors": {"valence_offset_eV": 0.05, "conduction_offset_eV": 0.05, "interface_dipole_eV": 0.05}, "definitions": {"valence_offset_eV": "The film's valence edge less the substrate's.", "conduction_offset_eV": "The film's conduction edge less the substrate's.", "work_of_separation_J_per_m2": "The energy to part the interface into two relaxed slabs, with the film still strained.", "shortest_distance_across_A": "The shortest distance between an atom of the substrate and one of the film.", "interface_dipole_eV": "How far joining raises the film's levels against the substrate's, from where a common vacuum level puts them.", "standard_errors": "Rough allowances for tied endings, a field in a slab, charge in r²SCAN's bands or a semimetal's gap on the k-mesh. They aren't statistical, and leave out the method's own error."}, "search": ["the learned potential PET-MAD, with D3's dispersion, relaxed 32 placings, and has a work of separation of 1.77 J/m² for this one", "LuPO₄ ends, before relaxing and in one cell of its face, in O₂, LuP at 0.8 Å, O₂ at 1.7 Å, O₂ at 2.4 Å", "MgAl₂O₄(111) is made neutral by a partly filled outer plane, and ends, before relaxing and in 2 cells of its face, in Al, Mg₂ at 0.6 Å, O₈ at 1.3 Å, Al₆ at 2.3 Å"], "other_endings": [], "bonding": "shortest distance across 1.80 Å (Al–O, the film's atom first); contacts within 1.17 times their covalent radii and 0.7 Å of both atoms' shortest: Al–O 1.8 per nm² at 1.80 Å, Mg–O 3.6 per nm² at 2.02–2.03 Å, O–Lu 1.8 per nm² at 2.07 Å", "structure": {"cell_A": [[3.128, 5.018, 0.0], [-8.051, 5.018, 0.0], [0.0, 0.0, 51.84]], "symbols": "O O Lu P O O O O Lu P O O O O Lu P O O O O Lu P O O O O Lu P O O O O Lu P O O O O Lu P O O O O Lu P O O O O Lu P O O O O Lu P O O O O Lu P O O O O Lu P O O O O Lu P O O O O Lu P O O O O Lu P O O O O Lu P O O Al Mg Mg O O O O O O O O Al Al Al Al Al Al O O O O O O O O Mg Mg Al Al Mg Mg O O O O O O O O Al Al Al Al Al Al O O O O O O O O Mg Mg Al Al Mg Mg O O O O O O O O Al Al Al Al Al Al O O O O O O O O Mg Mg Al Al Mg Mg O O O O O O O O Al Al Al Al Al Al O O O O O O O O Mg Mg Al", "substrate_atoms": 96, "positions_from_the_learned_potential_A": [[-3.66, 6.22, 6.7], [-1.26, 3.81, 6.69], [-5.26, 5.02, 7.71], [-1.23, 2.51, 7.49], [-4.97, 7.25, 8.39], [0.04, 2.78, 8.4], [-6.81, 5.36, 9.2], [1.88, 4.67, 9.21], [1.56, 2.51, 10.0], [3.13, 5.02, 10.04], [-0.2, 1.26, 10.88], [-4.72, 8.77, 10.88], [0.55, 3.76, 11.59], [-5.47, 6.28, 11.58], [-1.23, 2.51, 12.44], [-5.26, 5.02, 12.44], [-0.89, 4.65, 13.28], [-4.03, 5.39, 13.28], [-5.26, 7.9, 13.96], [0.34, 2.14, 13.96], [0.0, 0.0, 14.81], [-6.49, 7.53, 14.81], [1.36, 3.77, 15.65], [-6.28, 6.26, 15.65], [-3.48, 6.26, 16.33], [-1.44, 3.77, 16.33], [0.33, 5.02, 17.18], [-1.23, 2.51, 17.18], [-4.92, 7.16, 18.02], [-0.0, 2.88, 18.02], [-6.82, 5.39, 18.7], [1.9, 4.65, 18.7], [1.56, 2.51, 19.55], [0.0, 0.0, 19.55], [-0.21, 1.26, 20.4], [-4.71, 8.78, 20.42], [0.58, 3.76, 21.12], [-5.52, 6.28, 21.19], [-1.18, 2.52, 21.94], [-5.29, 5.01, 22.02], [-0.83, 4.64, 22.82], [-4.06, 5.39, 22.87], [-5.24, 7.8, 23.69], [0.29, 2.14, 23.59], [3.04, 4.98, 24.38], [1.49, 2.52, 24.51], [1.33, 3.84, 25.23], [-6.49, 6.25, 25.36], [-1.2, 1.2, 6.7], [-3.72, 8.83, 6.69], [0.33, 5.02, 7.71], [-3.69, 7.52, 7.49], [-2.5, 2.23, 8.39], [-2.42, 7.8, 8.4], [-1.22, 5.36, 9.2], [-3.71, 4.67, 9.21], [-4.03, 2.51, 10.0], [-2.46, 5.02, 10.04], [-2.66, 6.28, 10.88], [-2.26, 3.75, 10.88], [-5.04, 3.76, 11.59], [0.12, 6.28, 11.58], [-3.69, 7.53, 12.44], [0.33, 5.02, 12.44], [-6.48, 4.65, 13.28], [1.56, 5.39, 13.28], [-2.8, 2.88, 13.96], [-2.12, 7.16, 13.96], [-2.46, 5.02, 14.81], [-4.03, 2.51, 14.81], [-4.23, 3.77, 15.65], [-0.69, 6.26, 15.65], [-1.02, 1.24, 16.33], [-3.9, 8.79, 16.33], [-5.26, 5.02, 17.18], [-3.69, 7.53, 17.18], [-2.46, 2.14, 18.02], [-2.47, 7.9, 18.02], [-1.23, 5.39, 18.7], [-3.69, 4.65, 18.7], [-0.9, 7.53, 19.55], [-2.46, 5.02, 19.55], [-2.68, 6.27, 20.42], [-2.24, 3.76, 20.41], [-5.07, 3.76, 21.17], [0.14, 6.28, 21.13], [-3.74, 7.52, 21.97], [0.38, 5.02, 21.95], [-6.51, 4.62, 22.88], [1.6, 5.39, 22.8], [-2.79, 2.98, 23.48], [-2.11, 7.14, 23.52], [-2.36, 5.05, 24.31], [-3.98, 2.52, 24.32], [-4.32, 3.75, 25.2], [-0.49, 6.31, 25.13], [-3.06, 7.28, 45.15], [-0.18, 5.49, 44.71], [-5.98, 5.62, 44.69], [-1.98, 1.54, 44.07], [-1.78, 6.48, 44.35], [-0.56, 3.83, 44.07], [-4.38, 6.55, 44.34], [0.71, 1.45, 43.9], [-2.98, 8.8, 44.35], [2.26, 3.97, 44.02], [-3.36, 3.99, 44.03], [-4.69, 3.18, 43.07], [-4.55, 8.21, 42.99], [-3.22, 5.54, 43.06], [0.79, 3.12, 43.12], [-1.93, 3.1, 43.2], [-0.75, 0.65, 43.12], [-3.08, 7.3, 42.26], [-0.65, 2.3, 42.05], [-2.09, 4.74, 41.89], [1.03, 4.74, 41.96], [-3.47, 2.52, 41.9], [-4.5, 9.67, 41.88], [-4.64, 4.79, 42.03], [-5.84, 7.53, 41.88], [-0.48, 5.68, 41.33], [-6.16, 5.73, 41.32], [2.16, 4.03, 40.73], [-3.4, 4.01, 40.74], [-3.18, 7.36, 40.23], [-0.72, 2.34, 40.17], [-4.76, 3.33, 39.51], [-4.7, 8.31, 39.48], [-3.39, 5.53, 39.51], [0.83, 3.33, 39.51], [-2.24, 3.29, 39.48], [2.2, 5.53, 39.51], [-0.59, 5.74, 39.38], [-6.18, 5.74, 39.38], [-7.6, 4.89, 38.4], [0.79, 4.89, 38.4], [-6.03, 7.4, 38.4], [-2.01, 4.89, 38.4], [-4.8, 4.89, 38.4], [-3.57, 2.38, 38.4], [2.16, 4.03, 37.42], [-3.43, 4.03, 37.42], [-4.85, 6.44, 37.29], [-1.78, 6.48, 37.32], [-6.22, 4.24, 37.29], [0.74, 6.44, 37.29], [0.69, 1.47, 37.32], [-0.63, 4.24, 37.29], [-3.29, 7.43, 36.65], [-0.83, 2.41, 36.65], [-0.56, 5.72, 36.07], [-6.15, 5.72, 36.07], [2.18, 4.02, 35.48], [-3.41, 4.02, 35.48], [-7.44, 5.01, 34.85], [0.66, 4.96, 34.82], [-6.07, 7.2, 34.85], [-1.85, 5.01, 34.85], [-4.93, 4.96, 34.82], [-0.48, 7.2, 34.85], [-3.27, 7.41, 34.72], [-0.81, 2.4, 34.72], [-2.23, 1.54, 33.74], [-1.9, 6.56, 33.74], [-0.67, 4.05, 33.74], [-4.69, 6.56, 33.74], [0.56, 1.54, 33.74], [-6.26, 4.05, 33.74], [-0.53, 5.7, 32.76], [-6.12, 5.7, 32.76], [0.52, 3.09, 32.63], [-4.46, 8.16, 32.66], [-0.85, 0.9, 32.63], [-1.95, 8.11, 32.63], [-2.0, 3.14, 32.66], [-3.31, 5.91, 32.63], [2.06, 4.09, 31.93], [-3.52, 4.09, 31.93], [-3.31, 7.45, 31.41], [-0.82, 2.37, 31.41], [-0.6, 5.66, 30.79], [-6.27, 5.77, 30.81], [-2.23, 1.7, 30.32], [-2.11, 6.64, 30.1], [-0.9, 3.86, 30.25], [-4.67, 6.75, 30.32], [0.29, 1.67, 30.14], [-3.21, 8.93, 30.2], [2.02, 4.18, 30.03], [-3.54, 4.19, 29.88], [-5.11, 3.21, 29.06], [-4.78, 8.4, 28.88], [-3.64, 5.94, 29.16], [0.5, 3.31, 28.99], [-2.23, 3.08, 29.23], [-1.06, 0.74, 28.96], [-3.35, 7.42, 28.11], [-1.0, 2.48, 28.11], [-2.29, 4.91, 26.4], [0.51, 5.01, 28.26], [-3.7, 2.66, 27.89], [-7.85, 4.92, 27.92], [-4.77, 5.0, 27.9], [-6.17, 7.62, 28.1], [-0.65, 5.82, 27.09], [-6.39, 5.96, 27.36], [-3.73, 4.08, 26.86]], "relaxed_positions_A": [[-3.66, 6.22, 6.7], [-1.26, 3.81, 6.69], [-5.26, 5.02, 7.71], [-1.23, 2.51, 7.49], [-4.97, 7.25, 8.39], [0.04, 2.78, 8.4], [-6.81, 5.36, 9.2], [1.88, 4.67, 9.21], [1.56, 2.51, 10.0], [3.13, 5.02, 10.04], [-0.2, 1.26, 10.88], [-4.72, 8.77, 10.88], [0.55, 3.76, 11.59], [-5.47, 6.28, 11.58], [-1.23, 2.51, 12.44], [-5.26, 5.02, 12.44], [-0.89, 4.65, 13.28], [-4.03, 5.39, 13.28], [-5.26, 7.9, 13.96], [0.34, 2.14, 13.96], [0.0, 0.0, 14.81], [-6.49, 7.53, 14.81], [1.36, 3.77, 15.65], [-6.28, 6.26, 15.65], [-3.48, 6.26, 16.33], [-1.44, 3.77, 16.33], [0.33, 5.02, 17.18], [-1.23, 2.51, 17.18], [-4.92, 7.16, 18.02], [-0.0, 2.88, 18.02], [-6.82, 5.39, 18.7], [1.9, 4.65, 18.7], [1.56, 2.51, 19.55], [0.0, 0.0, 19.55], [-0.2, 1.27, 20.39], [-4.72, 8.77, 20.4], [0.59, 3.74, 21.07], [-5.52, 6.3, 21.13], [-1.18, 2.51, 21.91], [-5.31, 5.02, 21.97], [-0.84, 4.63, 22.74], [-4.07, 5.41, 22.8], [-5.24, 7.83, 23.62], [0.27, 2.12, 23.52], [3.03, 4.98, 24.4], [1.49, 2.52, 24.43], [1.3, 3.84, 25.14], [-6.47, 6.24, 25.25], [-1.2, 1.2, 6.7], [-3.72, 8.83, 6.69], [0.33, 5.02, 7.71], [-3.69, 7.52, 7.49], [-2.5, 2.23, 8.39], [-2.42, 7.8, 8.4], [-1.22, 5.36, 9.2], [-3.71, 4.67, 9.21], [-4.03, 2.51, 10.0], [-2.46, 5.02, 10.04], [-2.66, 6.28, 10.88], [-2.26, 3.75, 10.88], [-5.04, 3.76, 11.59], [0.12, 6.28, 11.58], [-3.69, 7.53, 12.44], [0.33, 5.02, 12.44], [-6.48, 4.65, 13.28], [1.56, 5.39, 13.28], [-2.8, 2.88, 13.96], [-2.12, 7.16, 13.96], [-2.46, 5.02, 14.81], [-4.03, 2.51, 14.81], [-4.23, 3.77, 15.65], [-0.69, 6.26, 15.65], [-1.02, 1.24, 16.33], [-3.9, 8.79, 16.33], [-5.26, 5.02, 17.18], [-3.69, 7.53, 17.18], [-2.46, 2.14, 18.02], [-2.47, 7.9, 18.02], [-1.23, 5.39, 18.7], [-3.69, 4.65, 18.7], [-0.9, 7.53, 19.55], [-2.46, 5.02, 19.55], [-2.67, 6.28, 20.4], [-2.25, 3.75, 20.39], [-5.09, 3.77, 21.11], [0.16, 6.28, 21.07], [-3.76, 7.53, 21.95], [0.39, 5.01, 21.91], [-6.54, 4.63, 22.83], [1.61, 5.39, 22.76], [-2.78, 2.99, 23.36], [-2.11, 7.14, 23.39], [-2.37, 5.06, 24.19], [-3.99, 2.52, 24.2], [-4.33, 3.75, 25.07], [-0.51, 6.3, 24.99], [-3.05, 7.29, 44.97], [-0.17, 5.49, 44.54], [-5.97, 5.63, 44.51], [-1.97, 1.54, 43.9], [-1.77, 6.49, 44.18], [-0.55, 3.84, 43.9], [-4.37, 6.55, 44.17], [0.72, 1.46, 43.72], [-2.96, 8.8, 44.18], [2.27, 3.97, 43.84], [-3.35, 3.99, 43.85], [-4.68, 3.19, 42.89], [-4.54, 8.21, 42.82], [-3.21, 5.55, 42.89], [0.8, 3.12, 42.95], [-1.92, 3.1, 43.03], [-0.74, 0.65, 42.95], [-3.07, 7.31, 42.08], [-0.64, 2.3, 41.88], [-2.08, 4.74, 41.72], [1.04, 4.74, 41.78], [-3.46, 2.53, 41.72], [-4.49, 9.68, 41.71], [-4.63, 4.79, 41.85], [-5.83, 7.53, 41.71], [-0.47, 5.68, 41.16], [-6.15, 5.74, 41.15], [2.18, 4.03, 40.56], [-3.39, 4.02, 40.56], [-3.17, 7.36, 40.05], [-0.71, 2.35, 39.99], [-4.74, 3.34, 39.34], [-4.69, 8.31, 39.3], [-3.38, 5.54, 39.33], [0.84, 3.34, 39.34], [-2.23, 3.29, 39.3], [2.21, 5.54, 39.33], [-0.57, 5.75, 39.2], [-6.16, 5.75, 39.2], [-7.59, 4.89, 38.22], [0.8, 4.89, 38.22], [-6.02, 7.4, 38.22], [-2.0, 4.89, 38.22], [-4.79, 4.89, 38.22], [-3.56, 2.38, 38.22], [2.17, 4.04, 37.24], [-3.42, 4.04, 37.24], [-4.84, 6.44, 37.11], [-1.76, 6.49, 37.14], [-6.21, 4.25, 37.11], [0.75, 6.44, 37.11], [0.7, 1.47, 37.14], [-0.62, 4.25, 37.11], [-3.28, 7.43, 36.48], [-0.82, 2.41, 36.48], [-0.54, 5.73, 35.89], [-6.13, 5.73, 35.89], [2.19, 4.03, 35.31], [-3.4, 4.03, 35.31], [-7.43, 5.01, 34.68], [0.67, 4.97, 34.64], [-6.06, 7.21, 34.67], [-1.84, 5.01, 34.68], [-4.92, 4.97, 34.64], [-0.47, 7.21, 34.67], [-3.26, 7.42, 34.54], [-0.8, 2.4, 34.54], [-2.22, 1.55, 33.56], [-1.89, 6.56, 33.56], [-0.66, 4.06, 33.56], [-4.68, 6.56, 33.56], [0.57, 1.55, 33.56], [-6.24, 4.06, 33.56], [-0.52, 5.71, 32.58], [-6.1, 5.71, 32.58], [0.53, 3.1, 32.45], [-4.45, 8.16, 32.48], [-0.84, 0.9, 32.45], [-1.93, 8.12, 32.45], [-1.99, 3.14, 32.48], [-3.3, 5.92, 32.45], [2.08, 4.09, 31.77], [-3.5, 4.1, 31.79], [-3.29, 7.45, 31.25], [-0.8, 2.37, 31.25], [-0.57, 5.65, 30.64], [-6.25, 5.77, 30.66], [-2.2, 1.69, 30.13], [-2.09, 6.64, 29.94], [-0.86, 3.86, 30.06], [-4.66, 6.77, 30.12], [0.31, 1.67, 29.94], [-3.2, 8.94, 30.0], [2.05, 4.18, 29.85], [-3.51, 4.18, 29.71], [-5.08, 3.2, 28.9], [-4.75, 8.39, 28.72], [-3.6, 5.93, 29.0], [0.53, 3.31, 28.8], [-2.2, 3.08, 29.06], [-1.04, 0.74, 28.78], [-3.31, 7.41, 27.92], [-0.98, 2.48, 27.91], [-2.29, 4.89, 26.25], [0.55, 5.0, 28.05], [-3.67, 2.65, 27.73], [-7.85, 4.89, 27.67], [-4.75, 4.99, 27.76], [-6.14, 7.63, 27.89], [-0.67, 5.82, 26.96], [-6.37, 5.95, 27.25], [-3.72, 4.07, 26.73]], "largest_force_eV_per_A": 0.061}, "notes_on_the_results": {"warnings": ["The slab of MgAl₂O₄ carries a field, by which its levels are put 0.36 eV lower at the interface than in its middle. The values are less sure for that.", "Alone, the slab of MgAl₂O₄ has states deep in its gap, as a face that isn't fully reconstructed does. Its bare levels, the dipole and the work may therefore be far from a real surface's, and so may the line-up where the crystals hardly bond.", "The joined cell has rearranged, moving an atom of O in MgAl₂O₄ by 1.5 Å, and another search could end elsewhere.", "The crystals have begun to react or mix, and the values include that. These atoms have lost at least half of their shortest bonds to their own crystal, and are bonded to the other: 1 O of MgAl₂O₄ (from Al to Lu)."]}, "run_times": ["structure search with the learned potential PET-MAD and D3 (208 atoms): 651 s on 16 vCPUs (AMD EPYC).", "r²SCAN+rVV10 potentials and edges of a bulk crystal in our DFT code (12 atoms): 5 s on 16 vCPUs (AMD EPYC).", "HSE06 band edges of a bulk crystal in our DFT code (12 atoms): 121 s on 16 vCPUs (Intel Xeon).", "r²SCAN+rVV10 potentials and edges of a bulk crystal in our DFT code (14 atoms): 4 s on 16 vCPUs (AMD EPYC).", "HSE06 band edges of a bulk crystal in our DFT code (14 atoms): 11 s on 16 vCPUs (Intel Xeon).", "r²SCAN+rVV10 relaxation of a slab in our DFT code, 4 runs (96 to 208 atoms): 283 to 5,280 s each on 16 vCPUs (Intel Xeon).", "r²SCAN+rVV10 single point of a slab in our DFT code, 2 runs (96 to 208 atoms): 147 to 1,310 s each on 16 vCPUs (Intel Xeon).", "r²SCAN+rVV10 relaxation of a slab in our DFT code (112 atoms): 357 s on 16 vCPUs (Intel Xeon).", "r²SCAN+rVV10 single point of a slab in our DFT code (112 atoms): 41 s on 16 vCPUs (Intel Xeon)."]}